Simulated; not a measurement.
{"series": "Adsorption of SiMe2(NMe2)2 on bixbyite In₂O₃(111)", "what_changes": "how the surface is ended", "about": "These values are gathered from the members' own records, and the series may have further members that aren't given here. A pair of members is compared in the methods that have both. The methods disagree on it if two put it in opposite orders, each by more than any stated margin, and it's otherwise too close to tell if one is within that margin. Signs are counted likewise. A percentage is null where the mean size is within the margin. Agreement between methods doesn't show that they're right.", "quantities": [{"quantity": "adsorption energy, in eV", "methods_and_checks": ["Plane-wave PAW DFT, with one adsorbate in a periodic slab's cell. A learned potential proposed the poses, r²SCAN+rVV10 relaxed the best, and the other functionals took its lowest structure, which they relaxed again on metals and left as it was elsewhere, so another form may be lower in them. Each value is for the lowest structure found in which the adsorbate stays whole, counted from the clean slab and the free adsorbate, and is negative for binding. A member that reacted in every start, or in effect in its lowest structure, is missing. Reactions weren't searched for and no barrier was calculated, so a member with no remark on a lower product may be only metastable too. Members can also differ in their cell, as each one's coverage shows, and unlike surfaces in their slab's thickness and in how fully they're ended."], "members": [{"member": "bare bixbyite In₂O₃(111)", "note": "0.6 per nm²; N bonded to the surface's In at 2.42 Å; its class is unchecked against measurements", "r²SCAN+rVV10": -1.86, "rev-vdW-DF2": -1.41, "RPBE-D3": -1.35, "HSE06-D3": -1.82, "ωB97M-V": -1.95}, {"member": "fluorinated bixbyite In₂O₃(111), with 3.4 bridging F per nm²", "note": "0.6 per nm²; N partly bonded to the surface's In at 2.54 Å, with 1 In–F bond of the slab opened; its class is unchecked against measurements", "r²SCAN+rVV10": -1.53, "rev-vdW-DF2": -1.11, "RPBE-D3": -1.03, "HSE06-D3": -1.43, "ωB97M-V": -1.59}, {"member": "hydroxylated bixbyite In₂O₃(111), with 3.4 bridging OH per nm²", "note": "0.6 per nm²; hydrogen-bonded; its class is unchecked against measurements", "r²SCAN+rVV10": -1.13, "rev-vdW-DF2": -1.01, "RPBE-D3": -1.14, "HSE06-D3": -1.19, "ωB97M-V": -1.09}], "agreement": {"margin": 0.05, "all methods": {"on_each_member's_sign": {"agree": 3, "disagree": 0}, "on_each_pair's_order": {"agree": 2, "disagree": 1}}, "rev-vdW-DF2 against r²SCAN+rVV10": {"on_each_member's_sign": {"agree": 3, "disagree": 0}, "on_each_pair's_order": {"agree": 3, "disagree": 0}, "mean_difference": 0.33, "mean_absolute_difference_as_percent_of_the_mean_size": 21.9, "mean_absolute_difference_in_changes_between_members_as_percent_of_their_mean_size": 45.2}, "RPBE-D3 against r²SCAN+rVV10": {"on_each_member's_sign": {"agree": 3, "disagree": 0}, "on_each_pair's_order": {"agree": 2, "disagree": 1}, "mean_difference": 0.333, "mean_absolute_difference_as_percent_of_the_mean_size": 22.6, "mean_absolute_difference_in_changes_between_members_as_percent_of_their_mean_size": 71.2}, "HSE06-D3 against r²SCAN+rVV10": {"on_each_member's_sign": {"agree": 3, "disagree": 0}, "on_each_pair's_order": {"agree": 3, "disagree": 0}, "mean_difference": 0.0267, "mean_absolute_difference_as_percent_of_the_mean_size": 4.4, "mean_absolute_difference_in_changes_between_members_as_percent_of_their_mean_size": 21.9}, "ωB97M-V against r²SCAN+rVV10": {"on_each_member's_sign": {"agree": 3, "disagree": 0}, "on_each_pair's_order": {"agree": 3, "disagree": 0}, "mean_difference": -0.0367, "mean_absolute_difference_as_percent_of_the_mean_size": 4.2, "mean_absolute_difference_in_changes_between_members_as_percent_of_their_mean_size": 17.8}}}]}